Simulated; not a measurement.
{"material": "Fm-3m LaBi(100) on C2/c Y₂GeO₅(10-1)", "family": "metals on semiconductors and insulators", "design": {"substrate": "Y2GeO5", "film": "LaBi", "fit": 1}, "method": "One abrupt interface between two stoichiometric slabs in vacuum, at 0 K, with the film strained to the substrate. Indices are on the axes of each space group's standard setting. Each crystal was relaxed beforehand in r²SCAN+rVV10 in VASP. The learned potential PET-MAD ranked its faces and endings, and with D3 chose the arrangement, and but for magnetic metals and some other magnets set the film's thinning and inner displacements and each slab's far face, which DFT holds as they are. r²SCAN+rVV10 in our DFT code (PAW, 480 eV, dipole correction) relaxed up to 6 Å on each side of the interface, and the same atoms of each slab alone, for up to three pairs of endings. The values are those of the pair with the highest work of separation less the cost of its two cuts, which is the potential's less what the bare slabs gain in DFT. Band edges are those of the unstrained bulk crystals in HSE06, plus any spin–orbit shift from r²SCAN in VASP, lined up by the atoms' potentials in each slab's middle, and followed to the interface along any field there.", "check_against_measurements": {"summary": "The barriers were compared with published measurements on 249 pairs, whatever face was measured and with a pair's two barriers related by its measured gap, and were 0.45 eV off for electrons and 0.53 for holes (root mean square), with the largest misses on wide gaps. Their differences between two substrates under one metal beat predicting none, though for electrons only narrowly without the gaps of over 5 eV, but those between two metals on one substrate didn't: they were 0.44 eV off against 0.38, though 70% of those measured at 0.2 eV or more had the right sign. The works were compared with those of 62 pairs, mostly from liquid drops on ceramics or glass and then raised by 28% (the median by which the solid metals' calculated surface energies exceed their liquids' measured surface tensions), and were 0.76 J/m² too high on average, most of all on nitrides, SiC and diamond, and their differences were worse than predicting none (1.04 against 0.54 J/m²). The dipole is unchecked. Where two metals' barriers were calculated to differ by 0.65 eV or more, the measured difference was typically a third of that, so a ranking of metals is the calculation's, and may not hold in real contacts. The 25 electron barriers that were calculated at 0.6 eV or less, with 1.5 eV or more for holes, were 0.5 eV too low on average. About a fifth of the library was added after this comparison: most of its magnets, ordered alloys and semimetals, every crystal of over 24 atoms, and those with Pr, Nd or a noble gas. Eleven electron barriers with those metals, seven of them Cr's, were then 0.77 eV off, or 0.43 without Cr on BN, which was 2.2 eV too low. Three more were stopped unfinished.", "properties": {"electron barrier": {"bar": "missed, with an error in a change of substrate of 0.63 eV, against a bar of 0.40 and 1.31 for predicting no change", "least_change_taken_as_resolved": "0.65 eV"}, "hole barrier": {"bar": "missed, with an error in a change of substrate of 0.80 eV, against a bar of 0.40 and 1.71 for predicting no change", "least_change_taken_as_resolved": "0.8 eV"}}, "failed": {"a barrier's change between two metals on one substrate": "an error of 0.44 eV, against a bar of 0.40 and 0.38 for predicting no change", "work of separation": "an error in a change of 1.04 J/m², against a bar of 0.45 and 0.54 for predicting no change"}}, "known_limit": "Against measurements of liquid metals on crystals with a gap, this method's works of separation did worse than predicting no change. They are those of ideal, clean faces, and can be many times the measured ones, above all on diamond, SiC and nitrides. Our DFT code often warns that a k-mesh, which is shifted off Γ, lacks the crystal's symmetry. For 107 bulk crystals with that warning, the HSE06 gaps were within 0.1 eV of VASP's. Its effect on the slabs is untested.", "warnings": ["Only those faces of Y₂GeO₅ that have small cells were tried, so it may have one of lower energy.", "Nothing tests how far the two crystals would react in time, or whether this interface could be grown. Other faces, endings or oxygen contents can give very different values."], "caution": "Some of these results are doubtful; see the notes after them.", "substrate": {"formula": "Y2GeO5", "space_group": "C2/c", "lattice_lengths_A": [14.874, 6.804, 10.409], "face": "(10-1)", "cells_in_the_ending": 1, "outer_planes_before_relaxing": "O₂, Y₂O₂ at 0.4 Å, Ge₂O₂ at 1.0 Å, Y₂O₂ at 1.9 Å", "on_the_relaxed_bare_face": "each element's outermost atom lies at a depth of 0.0 Å for O, 0.7 Å for Y and 0.9 Å for Ge", "hse06_gap_eV": 5.86, "r2scan_rvv10_gap_without_spin_orbit_coupling_eV": 4.73, "spin_orbit_coupling_included": true, "bare_ionisation_energy_eV": 8.14, "bare_electron_affinity_eV": 2.28}, "film": {"formula": "LaBi", "space_group": "Fm-3m", "lattice_lengths_A": [6.63, 6.63, 6.63], "face": "(100)", "cells_in_the_ending": 1, "outer_planes_before_relaxing": "LaBi, LaBi at 3.3 Å", "on_the_relaxed_bare_face": "each element's outermost atom lies at a depth of 0.0 Å for Bi and 0.2 Å for La", "note": "The lattice lengths are the unstrained crystal's, and the bare levels the strained film's.", "bare_work_function_eV": 3.81}, "fit": "4 cells of LaBi(100) on 1 of Y₂GeO₅(10-1), with [001] along [010], in 87.6 Å² and 160 atoms; the film is strained by +2.6% and −2.9% in the plane and +0.3% along its normal", "values": {"electron_barrier_eV": 1.09, "hole_barrier_eV": 4.77, "work_of_separation_J_per_m2": 1.27, "shortest_distance_across_A": 2.39, "interface_dipole_eV": 0.44}, "standard_errors": {"electron_barrier_eV": 0.08, "hole_barrier_eV": 0.08, "interface_dipole_eV": 0.08}, "definitions": {"electron_barrier_eV": "The substrate's conduction edge less the Fermi level.", "hole_barrier_eV": "The Fermi level less the substrate's valence edge.", "work_of_separation_J_per_m2": "The energy to part the interface into two relaxed slabs, with the film still strained.", "shortest_distance_across_A": "The shortest distance between an atom of the substrate and one of the film.", "interface_dipole_eV": "How far joining raises the film's levels against the substrate's, from where a common vacuum level puts them.", "standard_errors": "Rough allowances for tied endings, a field in a slab, charge in r²SCAN's bands or a semimetal's gap on the k-mesh. They aren't statistical, and leave out the method's own error."}, "search": ["the learned potential PET-MAD, with D3's dispersion, relaxed 32 placings, and has a work of separation of 1.36 J/m² for this one", "Y₂GeO₅ ends, before relaxing and in one cell of its face, in O₂, Y₂O₂ at 0.4 Å, Ge₂O₂ at 1.0 Å, Y₂O₂ at 1.9 Å", "LaBi ends, before relaxing and in one cell of its face, in LaBi, LaBi at 3.3 Å"], "other_endings": [], "bonding": "shortest distance across 2.39 Å (La–O, the film's atom first); contacts within 1.17 times their covalent radii and 0.7 Å of both atoms' shortest: La–O 6.8 per nm² at 2.39–2.64 Å, Bi–Y 4.6 per nm² at 3.02–3.60 Å", "structure": {"cell_A": [[6.804, 0.0, 0.0], [0.0, 12.879, 0.0], [0.0, 0.0, 46.08]], "symbols": "O O O O Y Y O O Ge Ge Y Y O O O O O O O O Y Y Ge Ge O O Y Y O O O O O O O O Y Y O O Ge Ge Y Y O O O O O O O O Y Y Ge Ge O O Y Y O O O O O O O O Y Y O O Ge Ge Y Y O O O O O O O O Y Y Ge Ge O O Y Y O O O O O O O O Y Y O O Ge Ge Y Y O O O O O O O O Y Y Ge Ge O O Y Y O O O O La Bi La Bi La Bi La Bi La Bi La Bi La Bi La Bi La Bi La Bi La Bi La Bi La Bi La Bi La Bi La Bi", "substrate_atoms": 128, "positions_from_the_learned_potential_A": [[1.63, 6.47, 7.23], [1.79, 0.03, 7.23], [0.5, 9.28, 7.06], [2.93, 2.85, 7.08], [1.6, 4.4, 7.82], [1.81, 10.84, 7.82], [3.9, 10.44, 8.12], [6.31, 4.01, 8.12], [0.85, 7.83, 7.95], [2.56, 1.39, 7.97], [5.95, 1.99, 8.92], [4.25, 8.42, 8.93], [1.99, 8.57, 9.14], [1.4, 2.13, 9.14], [3.96, 0.9, 8.94], [6.25, 7.34, 8.92], [6.32, 12.65, 9.52], [3.88, 6.21, 9.52], [1.36, 4.98, 10.02], [2.04, 11.42, 10.02], [4.31, 11.71, 9.89], [5.9, 5.28, 9.89], [2.77, 5.74, 10.79], [0.63, 12.18, 10.78], [6.06, 3.07, 10.76], [4.14, 9.51, 10.76], [1.75, 9.24, 11.29], [1.66, 2.79, 11.29], [3.41, 4.28, 11.51], [6.8, 10.72, 11.51], [2.37, 7.05, 11.82], [1.04, 0.61, 11.82], [4.43, 12.03, 12.18], [5.78, 5.59, 12.18], [3.41, 1.9, 12.53], [6.79, 8.34, 12.53], [5.05, 9.83, 12.74], [5.15, 3.39, 12.74], [0.67, 3.07, 13.22], [2.73, 9.5, 13.22], [4.05, 0.45, 13.27], [6.16, 6.89, 13.27], [2.51, 7.35, 14.04], [0.89, 0.91, 14.04], [5.44, 1.17, 14.1], [4.77, 7.61, 14.1], [0.49, 6.39, 14.5], [2.91, 12.83, 14.5], [2.91, 5.19, 14.61], [0.49, 11.63, 14.61], [4.77, 10.41, 15.01], [5.44, 3.97, 15.01], [0.89, 4.23, 15.07], [2.51, 10.67, 15.07], [6.16, 11.14, 15.84], [4.05, 4.7, 15.84], [2.73, 8.52, 15.89], [0.67, 2.08, 15.89], [5.15, 1.76, 16.38], [5.05, 8.2, 16.38], [6.79, 9.68, 16.59], [3.41, 3.24, 16.59], [5.75, 12.45, 16.9], [4.46, 6.01, 16.9], [1.05, 4.54, 17.32], [2.35, 10.98, 17.32], [0.01, 7.31, 17.63], [3.39, 0.87, 17.63], [1.65, 2.36, 17.84], [1.75, 8.8, 17.84], [4.07, 8.48, 18.32], [6.13, 2.04, 18.32], [0.65, 5.86, 18.37], [2.75, 12.3, 18.37], [5.91, 12.76, 19.14], [4.29, 6.32, 19.14], [2.03, 6.58, 19.2], [1.37, 0.14, 19.2], [3.89, 11.8, 19.61], [6.31, 5.36, 19.61], [6.31, 10.6, 19.71], [3.89, 4.16, 19.71], [1.37, 2.94, 20.11], [2.03, 9.38, 20.11], [4.29, 9.64, 20.18], [5.91, 3.2, 20.18], [2.75, 3.67, 20.95], [0.65, 10.11, 20.95], [6.13, 1.05, 20.99], [4.07, 7.49, 20.99], [1.75, 7.17, 21.48], [1.65, 0.73, 21.48], [3.4, 2.2, 21.68], [6.8, 8.64, 21.68], [2.34, 4.97, 22.03], [1.06, 11.4, 22.03], [4.4, 9.9, 22.44], [5.81, 3.46, 22.44], [3.34, 12.69, 22.84], [0.07, 6.25, 22.85], [5.05, 7.72, 22.89], [5.16, 1.28, 22.89], [0.73, 1.07, 23.5], [2.67, 7.51, 23.5], [4.09, 11.24, 23.47], [6.11, 4.8, 23.47], [2.34, 5.38, 24.27], [1.06, 11.82, 24.27], [5.57, 11.99, 24.11], [4.64, 5.55, 24.11], [0.28, 4.41, 24.88], [3.11, 10.85, 24.88], [2.77, 3.22, 24.81], [0.62, 9.66, 24.82], [4.87, 8.25, 25.14], [5.34, 1.81, 25.14], [0.81, 2.19, 25.37], [2.58, 8.63, 25.37], [6.26, 9.02, 25.94], [3.95, 2.58, 25.93], [2.9, 6.5, 26.22], [0.5, 0.06, 26.23], [5.11, 12.51, 26.3], [5.09, 6.07, 26.3], [0.24, 7.49, 26.45], [3.16, 1.06, 26.44], [5.54, 10.33, 26.85], [4.66, 3.89, 26.85], [1.71, 3.41, 38.88], [1.71, 6.63, 39.02], [5.11, 3.4, 35.73], [1.7, 3.4, 35.67], [1.65, 3.41, 32.26], [5.05, 3.41, 32.44], [4.98, 3.42, 29.16], [1.44, 3.41, 28.71], [1.71, 9.85, 38.88], [1.71, 0.19, 39.02], [5.11, 9.84, 35.73], [1.7, 9.84, 35.67], [1.76, 9.85, 32.26], [5.16, 9.85, 32.44], [5.22, 9.87, 29.16], [1.96, 9.85, 28.71], [5.11, 6.63, 38.88], [5.11, 9.85, 39.02], [1.71, 6.62, 35.73], [5.1, 6.62, 35.67], [5.11, 6.63, 32.44], [1.69, 6.63, 32.35], [1.7, 6.64, 28.35], [5.06, 6.65, 29.28], [5.11, 0.19, 38.88], [5.11, 3.41, 39.02], [1.71, 0.18, 35.73], [5.1, 0.18, 35.67], [5.12, 0.19, 32.44], [1.72, 0.19, 32.35], [1.71, 0.2, 28.34], [5.14, 0.21, 29.29]], "relaxed_positions_A": [[1.63, 6.47, 7.23], [1.79, 0.03, 7.23], [0.5, 9.28, 7.06], [2.93, 2.85, 7.08], [1.6, 4.4, 7.82], [1.81, 10.84, 7.82], [3.9, 10.44, 8.12], [6.31, 4.01, 8.12], [0.85, 7.83, 7.95], [2.56, 1.39, 7.97], [5.95, 1.99, 8.92], [4.25, 8.42, 8.93], [1.99, 8.57, 9.14], [1.4, 2.13, 9.14], [3.96, 0.9, 8.94], [6.25, 7.34, 8.92], [6.32, 12.65, 9.52], [3.88, 6.21, 9.52], [1.36, 4.98, 10.02], [2.04, 11.42, 10.02], [4.31, 11.71, 9.89], [5.9, 5.28, 9.89], [2.77, 5.74, 10.79], [0.63, 12.18, 10.78], [6.06, 3.07, 10.76], [4.14, 9.51, 10.76], [1.75, 9.24, 11.29], [1.66, 2.79, 11.29], [3.41, 4.28, 11.51], [6.8, 10.72, 11.51], [2.37, 7.05, 11.82], [1.04, 0.61, 11.82], [4.43, 12.03, 12.18], [5.78, 5.59, 12.18], [3.41, 1.9, 12.53], [6.79, 8.34, 12.53], [5.05, 9.83, 12.74], [5.15, 3.39, 12.74], [0.67, 3.07, 13.22], [2.73, 9.5, 13.22], [4.05, 0.45, 13.27], [6.16, 6.89, 13.27], [2.51, 7.35, 14.04], [0.89, 0.91, 14.04], [5.44, 1.17, 14.1], [4.77, 7.61, 14.1], [0.49, 6.39, 14.5], [2.91, 12.83, 14.5], [2.91, 5.19, 14.61], [0.49, 11.63, 14.61], [4.77, 10.41, 15.01], [5.44, 3.97, 15.01], [0.89, 4.23, 15.07], [2.51, 10.67, 15.07], [6.16, 11.14, 15.84], [4.05, 4.7, 15.84], [2.73, 8.52, 15.89], [0.67, 2.08, 15.89], [5.15, 1.76, 16.38], [5.05, 8.2, 16.38], [6.79, 9.68, 16.59], [3.41, 3.24, 16.59], [5.75, 12.45, 16.9], [4.46, 6.01, 16.9], [1.05, 4.54, 17.32], [2.35, 10.98, 17.32], [0.01, 7.31, 17.63], [3.39, 0.87, 17.63], [1.65, 2.36, 17.84], [1.75, 8.8, 17.84], [4.07, 8.48, 18.32], [6.13, 2.04, 18.32], [0.65, 5.86, 18.37], [2.75, 12.3, 18.37], [5.91, 12.76, 19.14], [4.29, 6.32, 19.14], [2.03, 6.58, 19.2], [1.37, 0.14, 19.2], [3.89, 11.8, 19.61], [6.31, 5.36, 19.61], [6.31, 10.6, 19.71], [3.89, 4.16, 19.71], [1.37, 2.94, 20.11], [2.03, 9.38, 20.11], [4.29, 9.64, 20.18], [5.91, 3.2, 20.18], [2.75, 3.67, 20.95], [0.65, 10.11, 20.95], [6.13, 1.05, 20.99], [4.07, 7.49, 20.99], [1.75, 7.17, 21.48], [1.65, 0.73, 21.48], [3.41, 2.2, 21.65], [6.79, 8.64, 21.65], [2.34, 4.98, 22.01], [1.06, 11.41, 22.01], [4.39, 9.91, 22.41], [5.82, 3.47, 22.41], [3.35, 12.7, 22.8], [0.05, 6.26, 22.8], [5.04, 7.73, 22.91], [5.16, 1.29, 22.91], [0.74, 1.08, 23.48], [2.67, 7.52, 23.48], [4.1, 11.25, 23.44], [6.1, 4.81, 23.44], [2.33, 5.4, 24.3], [1.07, 11.84, 24.3], [5.58, 12.01, 24.06], [4.63, 5.57, 24.06], [0.28, 4.42, 24.85], [3.13, 10.86, 24.85], [2.78, 3.26, 24.79], [0.62, 9.7, 24.79], [4.87, 8.26, 25.12], [5.34, 1.82, 25.12], [0.83, 2.19, 25.38], [2.57, 8.63, 25.38], [6.27, 9.02, 25.91], [3.94, 2.58, 25.91], [2.92, 6.5, 26.19], [0.48, 0.06, 26.19], [5.08, 12.51, 26.25], [5.12, 6.07, 26.25], [0.29, 7.5, 26.34], [3.11, 1.06, 26.34], [5.51, 10.32, 26.81], [4.69, 3.88, 26.81], [1.7, 3.44, 38.82], [1.7, 6.66, 38.97], [5.11, 3.44, 35.67], [1.7, 3.44, 35.61], [1.66, 3.43, 32.23], [5.06, 3.45, 32.4], [5.02, 3.5, 29.15], [1.51, 3.44, 28.69], [1.7, 9.88, 38.82], [1.7, 0.22, 38.97], [5.11, 9.88, 35.67], [1.7, 9.88, 35.61], [1.75, 9.87, 32.23], [5.15, 9.89, 32.4], [5.19, 9.94, 29.15], [1.89, 9.88, 28.69], [5.1, 6.66, 38.82], [5.11, 9.88, 38.97], [1.71, 6.66, 35.67], [5.1, 6.66, 35.61], [5.1, 6.66, 32.4], [1.7, 6.65, 32.23], [1.73, 6.67, 28.4], [5.1, 6.73, 29.2], [5.1, 0.22, 38.82], [5.11, 3.44, 38.97], [1.71, 0.22, 35.67], [5.1, 0.22, 35.61], [5.11, 0.22, 32.4], [1.71, 0.21, 32.23], [1.67, 0.23, 28.4], [5.1, 0.29, 29.2]], "largest_force_eV_per_A": 0.027}, "notes_on_the_results": {"warnings": ["LaBi has few states at its Fermi level, which its faces, strain or doping can therefore move, and it's calculated without spin–orbit coupling. On this k-mesh its slab shows a gap of 0.16 eV, within which that level is unsure, and the standard errors allow half of it."]}, "run_times": ["structure search with the learned potential PET-MAD and D3 (160 atoms): 605 s on 16 vCPUs (AMD EPYC).", "r²SCAN+rVV10 potentials and edges of a bulk crystal in our DFT code (32 atoms): 24 s on 16 vCPUs (Intel Xeon).", "HSE06 band edges of a bulk crystal in our DFT code (32 atoms): 8 s on 60 vCPUs (AMD EPYC).", "r²SCAN+rVV10 relaxation of a slab in our DFT code, 3 runs (32 to 160 atoms): 50 to 1,196 s each on 16 vCPUs (AMD EPYC, Intel Xeon).", "r²SCAN+rVV10 single point of a slab in our DFT code, 2 runs (128 to 160 atoms): 149 to 538 s each on 60 vCPUs (AMD EPYC, Intel Xeon).", "r²SCAN+rVV10 single point of a slab in our DFT code (32 atoms): 61 s on 16 vCPUs (Intel Xeon)."]}